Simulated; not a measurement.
{"title": "Ordered monolayers of R–PO(OH)₂ (R = dodecyl) on bare GaN(10-10)", "method": "Plane-wave PAW DFT in VASP 6.6.1, at 0 K with no vibrations. rev-vdW-DF2 relaxed the structures, and r²SCAN+rVV10, optB88-vdW and BEEF-vdW are single points on those. The three vdW-DFs use VASP's recommended PAW datasets at 500 eV, and r²SCAN+rVV10 harder ones at 600 eV. The single points have real-space projectors, a dipole correction and on a metal a finer mesh of k-points than the relaxations. Smearing is Gaussian, of 0.15 eV on a metal and otherwise 0.03, and energies are extrapolated to none. At each density, rigid molecules with extended chains were packed from random starts, the learned potential PET-MAD-S with D3 relaxed and varied the best of those, and DFT relaxed the lowest few. The free molecule is the lowest of up to four conformers, with its chain extended. A second search on the potential began from the lowest arrangements of the heads and their protons that it had found with ethyl tails.", "known_errors": "This kind of calculation missed our marks against measured monolayers, each of which was compared at its measured density, or else at the one with the lowest energy per molecule. For 33 layers the change of work function was off by 0.5 to 0.6 eV (69 to 87%, by the functional), mostly too negative, which is about as poor as guessing one value. Only 8 of those were measured from a clean face, and there rev-vdW-DF2 was off by 0.4 eV (56%). The tilts of 22 were off by 23° (109%), mostly too large. The thicknesses of 13 were off by 18%, and the densities of 18 by 19%, both mostly too small. The energies are unchecked. A second, harder search of 55 random layers found a packing over 0.1 eV lower for 3 of them, by up to 0.3 eV (16%). It moved their changes of work function, which depend strongly on the packing, by about 0.14 eV (12%) on average, and by up to 1.6 eV. Finer k-points moved 16 layers' energies by at most 0.02 eV (0.3% on average). The layer is a perfect crystal with at most three molecules in its cell, on a flat face. So small a cell can space the heads unevenly, which overstates a layer's crowding. A real layer has disordered chains, domains and pinholes, and may rebuild the face, as thiolates do on Cu, Ag and Au by binding adatoms. The search started from the stated form of the head, with acidic protons free to move, so another form may be lower. No barrier to forming the layer, or to its falling apart, was calculated. The energies leave out the entropy that a gas loses on binding, and any solvent, so they don't by themselves say which density forms. ", "face": {"name": "bare GaN(10-10)", "made": "The slab was cut from the bulk crystal, with 4 bilayers and a bare, relaxed back. The lowest 2 are held. It keeps the lattice constants of r²SCAN+rVV10, and was relaxed again in each layer's own cell."}, "molecule": {"formula": "C₁₂H₂₇O₃P", "smiles": "OP(=O)(O)CCCCCCCCCCCC", "R": "dodecyl"}, "equation": "R–PO(OH)₂ → RPO₃H* + H*", "notation": "* marks what is on the face, and a negative energy is downhill from the clean face and the gas. The H* is on one of the face's anions. A tilt is from the face's normal, and the thickness runs from the clean face's highest atom to each molecule's highest, both other than H, and is averaged over the cell's molecules. The change of work function is that of the vacuum level over the face, against that under the slab. It leaves out band bending.", "layers": [{"molecules_per_nm²": 4.06, "area_per_molecule_Å²": 24.7, "molecules_in_the_cell": 2, "k_points": "2×3", "energy_of_the_equation_per_molecule_eV": {"rev-vdW-DF2": -5.18, "r²SCAN+rVV10": -5.53, "optB88-vdW": -5.76, "BEEF-vdW": -4.7}, "energy_per_area_in_rev-vdW-DF2_eV_per_nm²": -21.0, "change_of_work_function_eV": {"rev-vdW-DF2": 0.51, "r²SCAN+rVV10": 0.63, "optB88-vdW": 0.53, "BEEF-vdW": 0.69}, "tilt_of_each_tail_degrees": [44, 42], "thickness_Å": 14.3, "gauche_bonds_within_the_cell's_tails": 0, "each_molecule's_bonds_to_the_face_Å": ["O–Ga 1.85, O–Ga 1.86", "O–Ga 1.87"], "packings_relaxed_with_the_potential": 480, "DFT's_other_packings_above_it_eV_per_molecule": [0.06, 0.06], "notes_on_the_results": {"doubts": ["Protons moved as it relaxed. In each cell the molecules have given 3 to the face, where by the equation they give 2. The values are of the relaxed structure."]}}, {"molecules_per_nm²": 3.04, "area_per_molecule_Å²": 32.9, "molecules_in_the_cell": 1, "k_points": "3×3", "energy_of_the_equation_per_molecule_eV": {"rev-vdW-DF2": -6.0, "r²SCAN+rVV10": -6.44, "optB88-vdW": -6.56, "BEEF-vdW": -5.5}, "energy_per_area_in_rev-vdW-DF2_eV_per_nm²": -18.2, "change_of_work_function_eV": {"rev-vdW-DF2": 0.47, "r²SCAN+rVV10": 0.6, "optB88-vdW": 0.49, "BEEF-vdW": 0.65}, "tilt_of_each_tail_degrees": [58], "thickness_Å": 11.5, "gauche_bonds_within_the_cell's_tails": 0, "each_molecule's_bonds_to_the_face_Å": ["O–Ga 1.85, O–Ga 1.85"], "packings_relaxed_with_the_potential": 240, "DFT's_other_packings_above_it_eV_per_molecule": [0.0, 0.11], "notes_on_the_results": {"doubts": ["Protons moved as it relaxed. In each cell the molecules have given 2 to the face, where by the equation they give 1. The values are of the relaxed structure."]}}, {"molecules_per_nm²": 2.43, "area_per_molecule_Å²": 41.1, "molecules_in_the_cell": 2, "k_points": "1×3", "energy_of_the_equation_per_molecule_eV": {"rev-vdW-DF2": -5.92, "r²SCAN+rVV10": -6.34, "optB88-vdW": -6.48, "BEEF-vdW": -5.46}, "energy_per_area_in_rev-vdW-DF2_eV_per_nm²": -14.4, "change_of_work_function_eV": {"rev-vdW-DF2": 0.6, "r²SCAN+rVV10": 0.71, "optB88-vdW": 0.62, "BEEF-vdW": 0.77}, "tilt_of_each_tail_degrees": [68, 59], "thickness_Å": 9.3, "gauche_bonds_within_the_cell's_tails": 1, "each_molecule's_bonds_to_the_face_Å": ["O–Ga 1.86, O–Ga 1.87", "O–Ga 1.84, O–Ga 1.87"], "packings_relaxed_with_the_potential": 479, "DFT's_other_packings_above_it_eV_per_molecule": [0.02, 0.13], "notes_on_the_results": {"doubts": ["Protons moved as it relaxed. In each cell the molecules have given 4 to the face, where by the equation they give 2. The values are of the relaxed structure."]}}], "between_the_densities": {"molecules_per_nm²_with_the_lowest_energy_per_molecule": {"rev-vdW-DF2": 3.04, "r²SCAN+rVV10": 3.04, "optB88-vdW": 3.04, "BEEF-vdW": 3.04}, "one_density_is_within_0.05_eV_of_the_lowest_in_every_method": true, "energy_of_each_added_molecule_eV": {"from 2.43 to 3.04 per nm²": {"rev-vdW-DF2": -6.3, "r²SCAN+rVV10": -6.8, "optB88-vdW": -6.9, "BEEF-vdW": -5.6}, "from 3.04 to 4.06 per nm²": {"rev-vdW-DF2": -2.7, "r²SCAN+rVV10": -2.8, "optB88-vdW": -3.4, "BEEF-vdW": -2.3}}, "note": "An added molecule's energy is a small difference between two layers, which magnifies their errors several times."}, "structure_of_one_layer": {"molecules_per_nm²": 4.06, "cell_Å": [[-8.053, 1.516, 0.0], [-0.323, -6.063, 0.0], [0.0, 0.0, 48.0]], "atoms_Å": ["Ga -1.47 -0.62 1.25 held", "N -2.65 -5.10 1.00 held", "Ga -1.55 -3.80 1.80 held", "N -2.48 -2.09 1.88 held", "Ga -0.33 -6.04 3.78 held", "N -1.26 -4.34 3.73 held", "Ga -8.21 -1.52 4.62 held", "N -1.09 -1.32 4.65 held", "Ga -6.99 -3.78 6.51", "N -7.91 -2.07 6.49", "Ga -1.56 -3.78 7.40", "N -2.49 -2.06 7.46", "Ga -8.07 1.52 9.28", "N -1.27 -4.35 9.23", "Ga -0.17 -3.07 10.18", "N -3.90 -2.82 10.16", "Ga -7.06 -3.65 1.25 held", "N -7.91 -2.07 1.00 held", "Ga -6.81 -0.77 1.80 held", "N -7.74 0.94 1.88 held", "Ga -5.59 -3.01 3.78 held", "N -6.52 -1.31 3.73 held", "Ga -5.42 -0.00 4.62 held", "N -6.68 -4.35 4.65 held", "Ga -4.19 -2.26 6.51", "N -5.12 -0.55 6.50", "Ga -6.82 -0.76 7.43", "N -7.76 0.96 7.43", "Ga -5.60 -3.02 9.28", "N -6.52 -1.31 9.29", "Ga -5.41 -0.01 10.24", "N -1.08 -1.35 10.20", "Ga -4.27 -2.13 1.25 held", "N -5.12 -0.56 1.00 held", "Ga -4.02 0.75 1.80 held", "N -5.27 -3.61 1.88 held", "Ga -2.80 -1.50 3.78 held", "N -3.73 0.21 3.73 held", "Ga -2.95 -4.55 4.62 held", "N -3.88 -2.83 4.65 held", "Ga -1.40 -0.75 6.51", "N -2.66 -5.10 6.49", "Ga -4.35 -5.30 7.44", "N -5.28 -3.58 7.43", "Ga -2.80 -1.48 9.31", "N -3.71 0.22 9.31", "Ga -2.95 -4.50 10.19", "N -6.67 -4.38 10.14", "O -10.18 2.95 11.97", "P -8.78 2.88 12.67", "O -7.72 3.73 11.86", "O -8.37 1.43 12.79", "C -8.95 3.78 14.22", "C -7.75 3.56 15.16", "C -7.92 2.32 16.04", "C -6.69 2.04 16.89", "C -6.85 0.81 17.78", "C -5.66 0.58 18.70", "C -5.83 -0.63 19.62", "C -4.66 -0.84 20.58", "C -4.83 -2.03 21.51", "C -3.66 -2.23 22.46", "C -3.82 -3.45 23.37", "C -2.62 -3.68 24.29", "H -6.44 1.99 11.13", "H -9.05 4.84 13.92", "H -9.89 3.48 14.70", "H -7.63 4.45 15.79", "H -6.82 3.49 14.57", "H -8.13 1.44 15.41", "H -8.80 2.46 16.69", "H -6.48 2.93 17.53", "H -5.81 1.92 16.23", "H -6.99 -0.08 17.13", "H -7.77 0.90 18.38", "H -5.49 1.48 19.32", "H -4.74 0.45 18.10", "H -5.98 -1.54 19.01", "H -6.77 -0.51 20.21", "H -4.52 0.08 21.18", "H -3.73 -0.95 19.99", "H -4.97 -2.95 20.90", "H -5.77 -1.92 22.08", "H -3.53 -1.32 23.09", "H -2.72 -2.33 21.88", "H -4.74 -3.34 23.98", "H -3.98 -4.35 22.74", "H -2.75 -4.57 24.92", "H -2.46 -2.81 24.96", "H -1.69 -3.81 23.71", "O -5.29 -4.30 12.64", "P -5.44 -5.70 13.16", "O -5.38 -6.74 11.95", "O -6.80 -5.94 13.94", "C -4.19 -6.21 14.37", "C -4.49 -7.44 15.24", "C -3.40 -7.61 16.31", "C -3.61 -8.80 17.24", "C -2.47 -8.97 18.25", "C -2.62 -10.18 19.17", "C -1.43 -10.39 20.11", "C -1.57 -11.60 21.02", "C -0.37 -11.81 21.95", "C -0.52 -13.00 22.89", "C 0.68 -13.20 23.81", "C 0.55 -14.41 24.73", "H -7.57 -5.40 13.52", "H -3.25 -6.34 13.82", "H -4.07 -5.32 15.01", "H -4.56 -8.34 14.61", "H -5.48 -7.32 15.72", "H -3.35 -6.68 16.92", "H -2.42 -7.69 15.82", "H -3.71 -9.73 16.65", "H -4.57 -8.69 17.78", "H -2.38 -8.05 18.86", "H -1.51 -9.05 17.70", "H -2.76 -11.09 18.56", "H -3.55 -10.08 19.77", "H -1.29 -9.48 20.72", "H -0.51 -10.49 19.50", "H -1.72 -12.51 20.41", "H -2.49 -11.50 21.63", "H -0.21 -10.89 22.55", "H 0.54 -11.93 21.34", "H -0.68 -13.92 22.29", "H -1.44 -12.88 23.50", "H 1.60 -13.31 23.19", "H 0.83 -12.29 24.42", "H 1.44 -14.54 25.37", "H 0.41 -15.34 24.15", "H -0.33 -14.31 25.40", "H -4.11 -2.58 11.15", "H -1.13 -1.03 11.19"]}, "run_times": ["rev-vdW-DF2 relaxation of a molecule in VASP, with the learned potential PET-MAD-S choosing the steps, 4 runs (43 atoms): 391 to 605 s each on 32 vCPUs (AMD EPYC, Intel Xeon).", "single points of a molecule in VASP, in rev-vdW-DF2, optB88-vdW, BEEF-vdW (43 atoms): 412 s on 32 vCPUs (AMD EPYC).", "single points of a molecule in VASP, in r²SCAN+rVV10 (43 atoms): 683 s on 32 vCPUs (AMD EPYC).", "search over packings with the learned potential PET-MAD-S and D3, 20 runs (74 to 166 atoms): 721 to 1,725 s each on 32 vCPUs (AMD EPYC, Intel Xeon).", "rev-vdW-DF2 relaxation in VASP, with the learned potential PET-MAD-S choosing the steps, 12 runs (75 to 166 atoms): 371 to 5,505 s each on 32 vCPUs (AMD EPYC, Intel Xeon).", "rev-vdW-DF2 relaxation in VASP, with the learned potential PET-MAD-S choosing the steps, 6 runs (32 to 48 atoms): 432 to 820 s each on 16 vCPUs (AMD EPYC).", "single points in VASP, in rev-vdW-DF2, optB88-vdW, BEEF-vdW, 4 runs (75 to 166 atoms): 483 to 3,141 s each on 32 vCPUs (AMD EPYC, Intel Xeon).", "single points in VASP, in r²SCAN+rVV10, 6 runs (32 to 166 atoms): 1,507 to 9,260 s each on 32 vCPUs (AMD EPYC, Intel Xeon).", "single points in VASP, in rev-vdW-DF2, with spin, 3 runs (75 to 166 atoms): 420 to 1,539 s each on 32 vCPUs (AMD EPYC, Intel Xeon).", "single points in VASP, in rev-vdW-DF2, optB88-vdW, BEEF-vdW, 2 runs (32 to 48 atoms): 788 to 1,329 s each on 16 vCPUs (AMD EPYC, Intel Xeon).", "search over packings with the learned potential PET-MAD-S and D3, 10 runs (45 to 75 atoms): 197 to 723 s each on 16 vCPUs (AMD EPYC, Intel Xeon)."]}